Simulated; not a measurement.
{"material": "P6₃/mcm Zr₅Al₃C(0001) on Fm-3m BaF₂(111)", "family": "metals on semiconductors and insulators", "design": {"substrate": "BaF2", "film": "Zr5Al3C", "fit": 1}, "method": "One abrupt interface between two stoichiometric slabs in vacuum, at 0 K, with the film strained to the substrate. Indices are on the axes of each space group's standard setting. Each crystal was relaxed beforehand in r²SCAN+rVV10 in VASP. The learned potential PET-MAD ranked its faces and endings, and with D3 chose the arrangement, and but for magnetic metals and some other magnets set the film's thinning and inner displacements and each slab's far face, which DFT holds as they are. r²SCAN+rVV10 in our DFT code (PAW, 480 eV, dipole correction) relaxed up to 6 Å on each side of the interface, and the same atoms of each slab alone, for up to three pairs of endings. The values are those of the pair with the highest work of separation less the cost of its two cuts, which is the potential's less what the bare slabs gain in DFT. Band edges are those of the unstrained bulk crystals in HSE06, plus any spin–orbit shift from r²SCAN in VASP, lined up by the atoms' potentials in each slab's middle, and followed to the interface along any field there.", "check_against_measurements": {"summary": "The barriers were compared with published measurements on 249 pairs, whatever face was measured and with a pair's two barriers related by its measured gap, and were 0.45 eV off for electrons and 0.53 for holes (root mean square), with the largest misses on wide gaps. Their differences between two substrates under one metal beat predicting none, though for electrons only narrowly without the gaps of over 5 eV, but those between two metals on one substrate didn't: they were 0.44 eV off against 0.38, though 70% of those measured at 0.2 eV or more had the right sign. The works were compared with those of 62 pairs, mostly from liquid drops on ceramics or glass and then raised by 28% (the median by which the solid metals' calculated surface energies exceed their liquids' measured surface tensions), and were 0.76 J/m² too high on average, most of all on nitrides, SiC and diamond, and their differences were worse than predicting none (1.04 against 0.54 J/m²). The dipole is unchecked. Where two metals' barriers were calculated to differ by 0.65 eV or more, the measured difference was typically a third of that, so a ranking of metals is the calculation's, and may not hold in real contacts. The 25 electron barriers that were calculated at 0.6 eV or less, with 1.5 eV or more for holes, were 0.5 eV too low on average. About a fifth of the library was added after this comparison: most of its magnets, ordered alloys and semimetals, every crystal of over 24 atoms, and those with Pr, Nd or a noble gas. Eleven electron barriers with those metals, seven of them Cr's, were then 0.77 eV off, or 0.43 without Cr on BN, which was 2.2 eV too low. Three more were stopped unfinished.", "properties": {"electron barrier": {"bar": "missed, with an error in a change of substrate of 0.63 eV, against a bar of 0.40 and 1.31 for predicting no change", "least_change_taken_as_resolved": "0.65 eV"}, "hole barrier": {"bar": "missed, with an error in a change of substrate of 0.80 eV, against a bar of 0.40 and 1.71 for predicting no change", "least_change_taken_as_resolved": "0.8 eV"}}, "failed": {"a barrier's change between two metals on one substrate": "an error of 0.44 eV, against a bar of 0.40 and 0.38 for predicting no change", "work of separation": "an error in a change of 1.04 J/m², against a bar of 0.45 and 0.54 for predicting no change"}}, "known_limit": "Against measurements of liquid metals on crystals with a gap, this method's works of separation did worse than predicting no change. They are those of ideal, clean faces, and can be many times the measured ones, above all on diamond, SiC and nitrides. Our DFT code often warns that a k-mesh, which is shifted off Γ, lacks the crystal's symmetry. For 107 bulk crystals with that warning, the HSE06 gaps were within 0.1 eV of VASP's. Its effect on the slabs is untested.", "warnings": ["Nothing tests how far the two crystals would react in time, or whether this interface could be grown. Other faces, endings or oxygen contents can give very different values."], "caution": "Some of these results are doubtful; see the notes after them.", "substrate": {"formula": "BaF2", "space_group": "Fm-3m", "lattice_lengths_A": [6.155, 6.155, 6.155], "face": "(111)", "cells_in_the_ending": 1, "outer_planes_before_relaxing": "F, Ba at 0.9 Å, F at 1.8 Å", "on_the_relaxed_bare_face": "each element's outermost atom lies at a depth of 0.0 Å for F and 0.8 Å for Ba", "hse06_gap_eV": 8.84, "r2scan_rvv10_gap_without_spin_orbit_coupling_eV": 7.31, "spin_orbit_coupling_included": true, "bare_ionisation_energy_eV": 8.91, "bare_electron_affinity_eV": 0.08}, "film": {"formula": "Zr5Al3C", "space_group": "P6_3/mcm", "lattice_lengths_A": [8.297, 8.297, 5.617], "face": "(0001)", "cells_in_the_ending": 1, "outer_planes_before_relaxing": "Zr₃Al₃, Zr₂C at 1.4 Å, Zr₃Al₃ at 2.8 Å", "on_the_relaxed_bare_face": "each element's outermost atom lies at a depth of 0.0 Å for Al, 0.1 Å for Zr and 1.1 Å for C", "note": "The lattice lengths are the unstrained crystal's, and the bare levels the strained film's.", "bare_work_function_eV": 4.2}, "fit": "1 cell of Zr₅Al₃C(0001) on 4 of BaF₂(111), with [2-1-10] along [10-1], in 65.6 Å² and 117 atoms; the film is strained by +4.9% and +4.9% in the plane and −4.9% along its normal", "values": {"electron_barrier_eV": 2.4, "hole_barrier_eV": 6.44, "work_of_separation_J_per_m2": 0.89, "shortest_distance_across_A": 2.15, "interface_dipole_eV": 1.72}, "standard_errors": {}, "definitions": {"electron_barrier_eV": "The substrate's conduction edge less the Fermi level.", "hole_barrier_eV": "The Fermi level less the substrate's valence edge.", "work_of_separation_J_per_m2": "The energy to part the interface into two relaxed slabs, with the film still strained.", "shortest_distance_across_A": "The shortest distance between an atom of the substrate and one of the film.", "interface_dipole_eV": "How far joining raises the film's levels against the substrate's, from where a common vacuum level puts them."}, "search": ["the learned potential PET-MAD, with D3's dispersion, relaxed 32 placings of 2 pairs of endings, and has a work of separation of 1.12 J/m² for this one", "BaF₂ ends, before relaxing and in one cell of its face, in F, Ba at 0.9 Å, F at 1.8 Å", "Zr₅Al₃C ends, before relaxing and in one cell of its face, in Zr₃Al₃, Zr₂C at 1.4 Å, Zr₃Al₃ at 2.8 Å"], "other_endings": ["in the same DFT with Zr₅Al₃C ending in Zr₂C, Zr₃Al₃ at 1.4 Å, Zr₂C at 2.8 Å, which ranks 0.07 J/m² behind: electron barrier 1.67 eV, hole barrier 7.16 eV, dipole +1.39 eV and work of separation 0.83 J/m², with a bare work function of 3.14 eV for Zr₅Al₃C and Zr–F nearest across (its joined cell's furthest atom, of C, moved 0.86 Å)"], "bonding": "shortest distance across 2.15 Å (Zr–F, the film's atom first); contacts within 1.17 times their covalent radii and 0.7 Å of both atoms' shortest: Zr–F 4.6 per nm² at 2.15–2.16 Å, Al–Ba 3.0 per nm² at 3.81–3.89 Å, Zr–Ba 1.5 per nm² at 3.91 Å", "structure": {"cell_A": [[8.705, 0.0, 0.0], [-4.352, 7.539, 0.0], [0.0, 0.0, 48.0]], "symbols": "F Ba F F Ba F F Ba F F Ba F F Ba F F Ba F F Ba F F Ba F F Ba F F Ba F F Ba F F Ba F F Ba F F Ba F F Ba F F Ba F F Ba F F Ba F F Ba F F Ba F F Ba F F Ba F F Ba F F Ba F Zr Zr C Zr Zr Zr Al Al Al Zr Zr C Zr Zr Zr Al Al Al Zr Zr C Zr Zr Zr Al Al Al Zr Zr C Zr Zr Zr Al Al Al Zr Zr C Zr Zr Zr Al Al Al", "substrate_atoms": 72, "positions_from_the_learned_potential_A": [[4.35, 7.54, 7.09], [2.17, 1.25, 7.91], [-0.0, 2.51, 8.82], [2.18, 1.26, 10.56], [-0.0, 2.51, 11.47], [0.0, 0.0, 12.37], [0.0, 2.51, 14.14], [0.0, 0.0, 15.03], [2.18, 1.26, 15.92], [0.0, 0.0, 17.7], [2.18, 1.26, 18.59], [0.0, 2.51, 19.48], [2.18, 1.26, 21.25], [-0.01, 2.52, 22.05], [8.67, 0.02, 22.98], [0.01, 2.54, 24.77], [4.19, 7.51, 25.5], [1.61, 1.16, 27.02], [6.53, 3.77, 7.09], [-0.0, 5.02, 7.91], [-2.18, 6.28, 8.82], [0.0, 5.03, 10.56], [-2.18, 6.28, 11.47], [-2.18, 3.77, 12.37], [-2.18, 6.28, 14.14], [-2.18, 3.77, 15.03], [0.0, 5.03, 15.92], [-2.18, 3.77, 17.7], [0.0, 5.03, 18.59], [-2.18, 6.28, 19.48], [0.0, 5.03, 21.25], [-2.17, 6.3, 22.11], [-2.15, 3.79, 23.03], [-2.04, 6.51, 25.06], [-2.19, 3.94, 25.57], [0.38, 4.34, 27.1], [0.0, 7.54, 7.09], [6.53, 1.25, 7.91], [4.35, 2.51, 8.82], [6.53, 1.26, 10.56], [4.35, 2.51, 11.47], [4.35, -0.0, 12.37], [4.35, 2.51, 14.14], [4.35, -0.0, 15.03], [6.53, 1.26, 15.92], [4.35, -0.0, 17.7], [6.53, 1.26, 18.59], [4.35, 2.51, 19.48], [6.53, 1.26, 21.25], [4.38, 2.49, 22.11], [4.36, 0.0, 23.1], [4.5, 2.27, 25.08], [-0.0, 7.53, 26.15], [6.94, 1.82, 27.02], [2.18, 3.77, 7.09], [4.35, 5.02, 7.91], [2.18, 6.28, 8.82], [4.35, 5.03, 10.56], [2.17, 6.28, 11.47], [2.18, 3.77, 12.37], [2.18, 6.28, 14.14], [2.18, 3.77, 15.03], [4.35, 5.03, 15.92], [2.18, 3.77, 17.7], [4.35, 5.03, 18.59], [2.18, 6.28, 19.48], [4.35, 5.03, 21.25], [2.15, 6.27, 22.11], [2.18, 3.74, 22.98], [1.9, 6.28, 25.06], [2.31, 3.67, 25.51], [4.35, 5.04, 24.85], [4.55, 4.93, 40.91], [0.17, 7.43, 40.91], [0.18, 2.41, 40.05], [6.79, 2.41, 39.57], [1.23, 4.22, 39.57], [1.23, 0.59, 39.57], [3.72, 2.41, 39.62], [2.76, 6.88, 39.62], [-1.58, 5.47, 39.6], [0.19, 7.44, 38.31], [4.53, 4.92, 38.31], [0.18, 2.4, 38.52], [2.09, 2.41, 36.96], [7.94, 0.76, 36.96], [-0.77, 4.06, 36.96], [5.37, 2.41, 36.94], [1.95, 5.46, 36.94], [-2.4, 6.89, 36.94], [4.54, 4.92, 35.62], [0.19, 7.43, 35.62], [0.18, 2.41, 35.62], [6.96, 2.41, 34.28], [1.16, 4.07, 34.28], [1.14, 0.74, 34.28], [3.69, 2.4, 34.28], [2.78, 6.92, 34.28], [-1.56, 5.45, 34.29], [0.18, 7.43, 32.97], [4.54, 4.92, 33.0], [0.18, 2.41, 32.92], [2.07, 2.41, 31.61], [7.94, 0.77, 31.61], [-0.76, 4.04, 31.61], [5.3, 2.44, 31.6], [2.0, 5.5, 31.59], [-2.4, 6.84, 31.59], [4.55, 4.91, 30.05], [0.2, 7.47, 30.18], [0.17, 2.4, 30.04], [6.83, 2.31, 29.06], [1.12, 4.21, 29.07], [1.27, 0.68, 29.05], [3.71, 2.42, 29.13], [2.76, 6.84, 29.12], [-1.59, 5.53, 29.19]], "relaxed_positions_A": [[4.35, 7.54, 7.09], [2.17, 1.25, 7.91], [-0.0, 2.51, 8.82], [2.18, 1.26, 10.56], [-0.0, 2.51, 11.47], [0.0, 0.0, 12.37], [0.0, 2.51, 14.14], [0.0, 0.0, 15.03], [2.18, 1.26, 15.92], [0.0, 0.0, 17.7], [2.18, 1.26, 18.59], [0.0, 2.51, 19.48], [2.18, 1.26, 21.25], [0.0, 2.51, 22.08], [8.68, 0.03, 22.99], [0.02, 2.51, 24.74], [4.22, 7.45, 25.56], [1.63, 1.21, 26.97], [6.53, 3.77, 7.09], [-0.0, 5.02, 7.91], [-2.18, 6.28, 8.82], [0.0, 5.03, 10.56], [-2.18, 6.28, 11.47], [-2.18, 3.77, 12.37], [-2.18, 6.28, 14.14], [-2.18, 3.77, 15.03], [0.0, 5.03, 15.92], [-2.18, 3.77, 17.7], [0.0, 5.03, 18.59], [-2.18, 6.28, 19.48], [0.0, 5.03, 21.25], [-2.17, 6.31, 22.17], [-2.13, 3.78, 23.0], [-1.99, 6.5, 24.99], [-2.15, 3.92, 25.56], [0.35, 4.36, 27.04], [0.0, 7.54, 7.09], [6.53, 1.25, 7.91], [4.35, 2.51, 8.82], [6.53, 1.26, 10.56], [4.35, 2.51, 11.47], [4.35, 0.0, 12.37], [4.35, 2.51, 14.14], [4.35, 0.0, 15.03], [6.53, 1.26, 15.92], [4.35, 0.0, 17.7], [6.53, 1.26, 18.59], [4.35, 2.51, 19.48], [6.53, 1.26, 21.25], [4.38, 2.5, 22.17], [4.36, -0.0, 22.99], [4.5, 2.24, 25.0], [0.02, 7.53, 26.23], [6.93, 1.78, 26.96], [2.18, 3.77, 7.09], [4.35, 5.02, 7.91], [2.18, 6.28, 8.82], [4.35, 5.03, 10.56], [2.17, 6.28, 11.47], [2.18, 3.77, 12.37], [2.18, 6.28, 14.14], [2.18, 3.77, 15.03], [4.35, 5.03, 15.92], [2.18, 3.77, 17.7], [4.35, 5.03, 18.59], [2.18, 6.28, 19.48], [4.35, 5.03, 21.25], [2.15, 6.27, 22.17], [2.17, 3.73, 22.98], [1.9, 6.29, 25.0], [2.34, 3.66, 25.54], [4.37, 5.02, 24.74], [4.5, 4.96, 40.87], [0.13, 7.46, 40.87], [0.14, 2.44, 40.01], [6.75, 2.43, 39.53], [1.19, 4.25, 39.53], [1.19, 0.62, 39.53], [3.68, 2.44, 39.58], [2.72, 6.91, 39.58], [-1.63, 5.5, 39.56], [0.14, 7.46, 38.27], [4.49, 4.95, 38.27], [0.14, 2.43, 38.48], [2.04, 2.43, 36.92], [7.89, 0.78, 36.92], [-0.81, 4.08, 36.92], [5.32, 2.43, 36.9], [1.9, 5.48, 36.9], [-2.45, 6.92, 36.9], [4.49, 4.94, 35.58], [0.14, 7.46, 35.58], [0.14, 2.44, 35.58], [6.91, 2.44, 34.24], [1.11, 4.09, 34.24], [1.1, 0.77, 34.24], [3.65, 2.42, 34.24], [2.73, 6.94, 34.24], [-1.61, 5.47, 34.24], [0.14, 7.47, 32.94], [4.49, 4.95, 32.97], [0.14, 2.44, 32.86], [2.04, 2.45, 31.58], [7.89, 0.8, 31.58], [-0.81, 4.1, 31.58], [5.27, 2.47, 31.58], [1.95, 5.52, 31.58], [-2.46, 6.87, 31.57], [4.49, 4.93, 29.97], [0.14, 7.46, 30.14], [0.13, 2.45, 30.0], [6.8, 2.34, 29.03], [1.09, 4.27, 29.06], [1.22, 0.72, 29.03], [3.72, 2.42, 29.09], [2.71, 6.88, 29.09], [-1.67, 5.57, 29.11]], "largest_force_eV_per_A": 0.054}, "notes_on_the_results": {"warnings": ["The joined cell has rearranged, moving an atom of F in BaF₂ by 1.8 Å, and another search could end elsewhere."]}, "run_times": ["structure search with the learned potential PET-MAD and D3 (117 atoms): 277 s on 16 vCPUs (AMD EPYC).", "r²SCAN+rVV10 potentials and edges of a bulk crystal in our DFT code (3 atoms): 10 s on 16 vCPUs (AMD EPYC).", "HSE06 band edges of a bulk crystal in our DFT code (3 atoms): 6 s on 16 vCPUs (AMD EPYC).", "r²SCAN+rVV10 relaxation of a slab in our DFT code, 4 runs (45 to 117 atoms): 30 to 397 s each on 16 vCPUs (Intel Xeon).", "r²SCAN+rVV10 single point of a slab in our DFT code, 5 runs (45 to 117 atoms): 35 to 291 s each on 16 vCPUs (Intel Xeon).", "r²SCAN+rVV10 relaxation of a slab in our DFT code (117 atoms): 896 s on 16 vCPUs (Intel Xeon)."]}